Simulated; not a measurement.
{"material": "Fm-3m LaS(100) on P4/nmm LaSF(001)", "family": "metals on semiconductors and insulators", "design": {"substrate": "LaSF", "film": "LaS", "fit": 1}, "method": "One abrupt interface between two stoichiometric slabs in vacuum, at 0 K, with the film strained to the substrate. Indices are on the axes of each space group's standard setting. Each crystal was relaxed beforehand in r²SCAN+rVV10 in VASP. The learned potential PET-MAD ranked its faces and endings, and with D3 chose the arrangement, and but for magnetic metals and some other magnets set the film's thinning and inner displacements and each slab's far face, which DFT holds as they are. r²SCAN+rVV10 in our DFT code (PAW, 480 eV, dipole correction) relaxed up to 6 Å on each side of the interface, and the same atoms of each slab alone, for up to three pairs of endings. The values are those of the pair with the highest work of separation less the cost of its two cuts, which is the potential's less what the bare slabs gain in DFT. Band edges are those of the unstrained bulk crystals in HSE06, plus any spin–orbit shift from r²SCAN in VASP, lined up by the atoms' potentials in each slab's middle, and followed to the interface along any field there.", "check_against_measurements": {"summary": "The barriers were compared with published measurements on 249 pairs, whatever face was measured and with a pair's two barriers related by its measured gap, and were 0.45 eV off for electrons and 0.53 for holes (root mean square), with the largest misses on wide gaps. Their differences between two substrates under one metal beat predicting none, though for electrons only narrowly without the gaps of over 5 eV, but those between two metals on one substrate didn't: they were 0.44 eV off against 0.38, though 70% of those measured at 0.2 eV or more had the right sign. The works were compared with those of 62 pairs, mostly from liquid drops on ceramics or glass and then raised by 28% (the median by which the solid metals' calculated surface energies exceed their liquids' measured surface tensions), and were 0.76 J/m² too high on average, most of all on nitrides, SiC and diamond, and their differences were worse than predicting none (1.04 against 0.54 J/m²). The dipole is unchecked. Where two metals' barriers were calculated to differ by 0.65 eV or more, the measured difference was typically a third of that, so a ranking of metals is the calculation's, and may not hold in real contacts. The 25 electron barriers that were calculated at 0.6 eV or less, with 1.5 eV or more for holes, were 0.5 eV too low on average. About a fifth of the library was added after this comparison: most of its magnets, ordered alloys and semimetals, every crystal of over 24 atoms, and those with Pr, Nd or a noble gas. Eleven electron barriers with those metals, seven of them Cr's, were then 0.77 eV off, or 0.43 without Cr on BN, which was 2.2 eV too low. Three more were stopped unfinished.", "properties": {"electron barrier": {"bar": "missed, with an error in a change of substrate of 0.63 eV, against a bar of 0.40 and 1.31 for predicting no change", "least_change_taken_as_resolved": "0.65 eV"}, "hole barrier": {"bar": "missed, with an error in a change of substrate of 0.80 eV, against a bar of 0.40 and 1.71 for predicting no change", "least_change_taken_as_resolved": "0.8 eV"}}, "failed": {"a barrier's change between two metals on one substrate": "an error of 0.44 eV, against a bar of 0.40 and 0.38 for predicting no change", "work of separation": "an error in a change of 1.04 J/m², against a bar of 0.45 and 0.54 for predicting no change"}}, "warnings": ["Nothing tests how far the two crystals would react in time, or whether this interface could be grown. Other faces, endings or oxygen contents can give very different values."], "caution": "Some of these results are doubtful; see the notes after them.", "substrate": {"formula": "LaSF", "space_group": "P4/nmm", "lattice_lengths_A": [4.039, 4.039, 6.932], "face": "(001)", "cells_in_the_ending": 1, "outer_planes_before_relaxing": "S, La at 0.8 Å, F₂ at 2.4 Å", "on_the_relaxed_bare_face": "each element's outermost atom lies at a depth of 0.0 Å for S, 0.9 Å for La and 2.5 Å for F", "hse06_gap_eV": 2.35, "r2scan_rvv10_gap_without_spin_orbit_coupling_eV": 1.82, "spin_orbit_coupling_included": true, "bare_ionisation_energy_eV": 7.01, "bare_electron_affinity_eV": 4.66}, "film": {"formula": "LaS", "space_group": "Fm-3m", "lattice_lengths_A": [5.866, 5.866, 5.866], "face": "(100)", "cells_in_the_ending": 1, "outer_planes_before_relaxing": "LaS, LaS at 2.9 Å", "on_the_relaxed_bare_face": "each element's outermost atom lies at a depth of 0.0 Å for S and 0.3 Å for La", "note": "The lattice lengths are the unstrained crystal's, and the bare levels the strained film's.", "bare_work_function_eV": 2.11}, "fit": "1 cell of LaS(100) on 1 of LaSF(001), with [01-1] along [100], in 16.3 Å² and 26 atoms; the film is strained by −2.6% and −2.6% in the plane and +1.0% along its normal", "values": {"electron_barrier_eV": -0.18, "hole_barrier_eV": 2.53, "work_of_separation_J_per_m2": 1.35, "shortest_distance_across_A": 2.86, "interface_dipole_eV": -2.37}, "standard_errors": {"electron_barrier_eV": 0.2, "hole_barrier_eV": 0.2, "interface_dipole_eV": 0.2}, "definitions": {"electron_barrier_eV": "The substrate's conduction edge less the Fermi level.", "hole_barrier_eV": "The Fermi level less the substrate's valence edge.", "work_of_separation_J_per_m2": "The energy to part the interface into two relaxed slabs, with the film still strained.", "shortest_distance_across_A": "The shortest distance between an atom of the substrate and one of the film.", "interface_dipole_eV": "How far joining raises the film's levels against the substrate's, from where a common vacuum level puts them.", "standard_errors": "Rough allowances for tied endings, a field in a slab, charge in r²SCAN's bands or a semimetal's gap on the k-mesh. They aren't statistical, and leave out the method's own error."}, "search": ["the learned potential PET-MAD, with D3's dispersion, relaxed 32 placings, and has a work of separation of 1.41 J/m² for this one", "LaSF ends, before relaxing and in one cell of its face, in S, La at 0.8 Å, F₂ at 2.4 Å", "LaS ends, before relaxing and in one cell of its face, in LaS, LaS at 2.9 Å"], "other_endings": [], "bonding": "shortest distance across 2.86 Å (La–S, the film's atom first); contacts within 1.17 times their covalent radii and 0.7 Å of both atoms' shortest: La–S 6.1 per nm² at 2.86 Å, S–La 6.1 per nm² at 3.44 Å", "structure": {"cell_A": [[4.039, 0.0, 0.0], [0.0, 4.039, 0.0], [0.0, 0.0, 44.8]], "symbols": "S La F F La S S La F F La S S La F F La S La S La S La S La S", "substrate_atoms": 18, "positions_from_the_learned_potential_A": [[2.02, 0.0, 7.07], [0.0, 2.01, 7.97], [0.01, 4.03, 9.58], [2.02, 2.02, 9.58], [2.02, 4.04, 11.19], [0.0, 2.02, 12.01], [2.02, 0.0, 14.12], [0.0, 2.02, 14.94], [0.0, 0.0, 16.53], [2.02, 2.02, 16.53], [2.02, 0.0, 18.12], [0.0, 2.02, 18.94], [2.02, 0.0, 21.05], [0.0, 2.02, 21.81], [0.0, 4.04, 23.51], [2.02, 2.02, 23.51], [2.02, 0.0, 25.04], [4.04, 2.02, 25.92], [2.02, 4.04, 37.47], [4.04, 2.02, 37.73], [4.04, 2.01, 34.64], [2.02, 4.03, 34.64], [2.02, 4.04, 31.72], [4.03, 2.02, 31.7], [4.04, 2.02, 28.78], [2.02, 0.0, 28.64]], "relaxed_positions_A": [[2.02, 0.0, 7.07], [0.0, 2.01, 7.97], [0.01, 4.03, 9.58], [2.02, 2.02, 9.58], [2.02, 4.04, 11.19], [0.0, 2.02, 12.01], [2.02, 0.0, 14.12], [0.0, 2.02, 14.94], [0.0, 0.0, 16.53], [2.02, 2.02, 16.53], [2.02, 0.0, 18.12], [0.0, 2.02, 18.94], [2.02, 0.0, 21.05], [-0.0, 2.02, 21.84], [-0.0, 4.04, 23.49], [2.02, 2.02, 23.49], [2.02, 0.0, 25.06], [4.04, 2.02, 25.88], [2.02, 4.04, 37.37], [4.04, 2.02, 37.63], [4.04, 2.02, 34.54], [2.02, 4.04, 34.53], [2.02, 4.04, 31.62], [4.04, 2.02, 31.63], [4.04, 2.02, 28.74], [2.02, 0.0, 28.5]], "largest_force_eV_per_A": 0.064}, "notes_on_the_results": {"known_limit": "Against measurements of liquid metals on crystals with a gap, this method's works of separation did worse than predicting no change. They are those of ideal, clean faces, and can be many times the measured ones, above all on diamond, SiC and nitrides. ", "warnings": ["The Fermi level has reached r²SCAN's own conduction band, whose carriers hold it back, so the barriers are less sure. The edges are read just behind the relaxed atoms.", "A negative barrier's size isn't reliable, since the edges were corrected after the charge had settled, and the k-mesh misses the band's extremum. It means that there is little or no barrier, and that the other is about the gap."]}, "run_times": ["structure search with the learned potential PET-MAD and D3 (26 atoms): 71 s on 16 vCPUs (Intel Xeon).", "r²SCAN+rVV10 potentials and edges of a bulk crystal in our DFT code (6 atoms): 9 s on 16 vCPUs (Intel Xeon).", "HSE06 band edges of a bulk crystal in our DFT code (6 atoms): 19 s on 16 vCPUs (Intel Xeon).", "r²SCAN+rVV10 relaxation of a slab in our DFT code, 3 runs (8 to 26 atoms): 14 to 60 s each on 16 vCPUs (AMD EPYC, Intel Xeon).", "r²SCAN+rVV10 single point of a slab in our DFT code, 3 runs (8 to 26 atoms): 22 to 48 s each on 16 vCPUs (Intel Xeon)."]}